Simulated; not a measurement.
{"title": "Ordered monolayers of R–SO₃H (R = dodecyl) on bare AlN(10-10)", "method": "Plane-wave PAW DFT in VASP 6.6.1, at 0 K with no vibrations. rev-vdW-DF2 relaxed the structures, and r²SCAN+rVV10, optB88-vdW and BEEF-vdW are single points on those. The three vdW-DFs use VASP's recommended PAW datasets at 500 eV, and r²SCAN+rVV10 harder ones at 600 eV. The single points have real-space projectors, a dipole correction and on a metal a finer mesh of k-points than the relaxations. Smearing is Gaussian, of 0.15 eV on a metal and otherwise 0.03, and energies are extrapolated to none. At each density, rigid molecules with extended chains were packed from random starts, the learned potential PET-MAD-S with D3 relaxed and varied the best of those, and DFT relaxed the lowest few. The free molecule is the lowest of up to four conformers, with its chain extended. A second search on the potential began from the lowest arrangements of the heads and their protons that it had found with ethyl tails.", "known_errors": "This kind of calculation missed our marks against measured monolayers, each of which was compared at its measured density, or else at the one with the lowest energy per molecule. For 33 layers the change of work function was off by 0.5 to 0.6 eV (69 to 87%, by the functional), mostly too negative, which is about as poor as guessing one value. Only 8 of those were measured from a clean face, and there rev-vdW-DF2 was off by 0.4 eV (56%). The tilts of 22 were off by 23° (109%), mostly too large. The thicknesses of 13 were off by 18%, and the densities of 18 by 19%, both mostly too small. The energies are unchecked. A second, harder search of 55 random layers found a packing over 0.1 eV lower for 3 of them, by up to 0.3 eV (16%). It moved their changes of work function, which depend strongly on the packing, by about 0.14 eV (12%) on average, and by up to 1.6 eV. Finer k-points moved 16 layers' energies by at most 0.02 eV (0.3% on average). The layer is a perfect crystal with at most three molecules in its cell, on a flat face. So small a cell can space the heads unevenly, which overstates a layer's crowding. A real layer has disordered chains, domains and pinholes, and may rebuild the face, as thiolates do on Cu, Ag and Au by binding adatoms. The search started from the stated form of the head, with acidic protons free to move, so another form may be lower. No barrier to forming the layer, or to its falling apart, was calculated. The energies leave out the entropy that a gas loses on binding, and any solvent, so they don't by themselves say which density forms. ", "face": {"name": "bare AlN(10-10)", "made": "The slab was cut from the bulk crystal, with 4 bilayers and a bare, relaxed back. The lowest 2 are held. It keeps the lattice constants of r²SCAN+rVV10, and was relaxed again in each layer's own cell."}, "molecule": {"formula": "C₁₂H₂₆O₃S", "smiles": "OS(=O)(=O)CCCCCCCCCCCC", "R": "dodecyl"}, "equation": "R–SO₃H → RSO₃* + H*", "notation": "* marks what is on the face, and a negative energy is downhill from the clean face and the gas. The H* is on one of the face's anions. A tilt is from the face's normal, and the thickness runs from the clean face's highest atom to each molecule's highest, both other than H, and is averaged over the cell's molecules. The change of work function is that of the vacuum level over the face, against that under the slab. It leaves out band bending.", "layers": [{"molecules_per_nm²": 4.32, "area_per_molecule_Å²": 23.2, "molecules_in_the_cell": 2, "k_points": "2×3", "energy_of_the_equation_per_molecule_eV": {"rev-vdW-DF2": -5.23, "r²SCAN+rVV10": -5.55, "optB88-vdW": -5.82, "BEEF-vdW": -4.84}, "energy_per_area_in_rev-vdW-DF2_eV_per_nm²": -22.6, "change_of_work_function_eV": {"rev-vdW-DF2": -0.61, "r²SCAN+rVV10": -0.55, "optB88-vdW": -0.61, "BEEF-vdW": -0.48}, "tilt_of_each_tail_degrees": [40, 39], "thickness_Å": 14.8, "gauche_bonds_within_the_cell's_tails": 0, "each_molecule's_bonds_to_the_face_Å": ["O–Al 1.82", "O–Al 1.84, O–Al 1.88"], "packings_relaxed_with_the_potential": 480, "DFT's_other_packings_above_it_eV_per_molecule": [0.02, 0.15]}, {"molecules_per_nm²": 3.24, "area_per_molecule_Å²": 30.9, "molecules_in_the_cell": 1, "k_points": "3×3", "energy_of_the_equation_per_molecule_eV": {"rev-vdW-DF2": -5.84, "r²SCAN+rVV10": -6.16, "optB88-vdW": -6.39, "BEEF-vdW": -5.51}, "energy_per_area_in_rev-vdW-DF2_eV_per_nm²": -18.9, "change_of_work_function_eV": {"rev-vdW-DF2": -0.69, "r²SCAN+rVV10": -0.65, "optB88-vdW": -0.69, "BEEF-vdW": -0.6}, "tilt_of_each_tail_degrees": [51], "thickness_Å": 12.2, "gauche_bonds_within_the_cell's_tails": 0, "each_molecule's_bonds_to_the_face_Å": ["O–Al 1.86, O–Al 1.92"], "packings_relaxed_with_the_potential": 239, "DFT's_other_packings_above_it_eV_per_molecule": [0.06, 0.13]}, {"molecules_per_nm²": 2.59, "area_per_molecule_Å²": 38.6, "molecules_in_the_cell": 2, "k_points": "2×3", "energy_of_the_equation_per_molecule_eV": {"rev-vdW-DF2": -5.77, "r²SCAN+rVV10": -6.09, "optB88-vdW": -6.3, "BEEF-vdW": -5.44}, "energy_per_area_in_rev-vdW-DF2_eV_per_nm²": -14.9, "change_of_work_function_eV": {"rev-vdW-DF2": -0.31, "r²SCAN+rVV10": -0.28, "optB88-vdW": -0.31, "BEEF-vdW": -0.24}, "tilt_of_each_tail_degrees": [63, 59], "thickness_Å": 10.2, "gauche_bonds_within_the_cell's_tails": 0, "each_molecule's_bonds_to_the_face_Å": ["O–Al 1.83, O–Al 1.93", "O–Al 1.86, O–Al 1.87"], "packings_relaxed_with_the_potential": 480, "DFT's_other_packings_above_it_eV_per_molecule": [0.0, 0.03]}], "between_the_densities": {"molecules_per_nm²_with_the_lowest_energy_per_molecule": {"rev-vdW-DF2": 3.24, "r²SCAN+rVV10": 3.24, "optB88-vdW": 3.24, "BEEF-vdW": 3.24}, "one_density_is_within_0.05_eV_of_the_lowest_in_every_method": true, "energy_of_each_added_molecule_eV": {"from 2.59 to 3.24 per nm²": {"rev-vdW-DF2": -6.1, "r²SCAN+rVV10": -6.4, "optB88-vdW": -6.8, "BEEF-vdW": -5.8}, "from 3.24 to 4.32 per nm²": {"rev-vdW-DF2": -3.4, "r²SCAN+rVV10": -3.7, "optB88-vdW": -4.1, "BEEF-vdW": -2.8}}, "note": "An added molecule's energy is a small difference between two layers, which magnifies their errors several times."}, "structure_of_one_layer": {"molecules_per_nm²": 4.32, "cell_Å": [[-7.818, 1.462, 0.0], [-0.395, -5.849, 0.0], [0.0, 0.0, 48.0]], "atoms_Å": ["Al -1.43 -0.61 1.20 held", "N -2.65 -4.92 1.00 held", "Al -1.56 -3.67 1.76 held", "N -2.45 -2.00 1.84 held", "Al -0.40 -5.83 3.68 held", "N -1.29 -4.17 3.64 held", "Al -0.20 -2.92 4.51 held", "N -1.09 -1.24 4.53 held", "Al -6.85 -3.64 6.34", "N -7.74 -1.96 6.33", "Al -1.57 -3.64 7.22", "N -2.48 -1.97 7.24", "Al -7.87 1.45 9.06", "N -1.28 -4.16 9.02", "Al -0.26 -2.83 9.90", "N -3.83 -2.73 9.88", "Al -6.91 -3.54 1.20 held", "N -7.73 -1.99 1.00 held", "Al -6.64 -0.75 1.76 held", "N -7.53 0.93 1.84 held", "Al -5.49 -2.90 3.68 held", "N -6.37 -1.24 3.64 held", "Al -5.28 0.00 4.51 held", "N -6.57 -4.17 4.53 held", "Al -4.11 -2.18 6.34", "N -5.01 -0.51 6.34", "Al -6.66 -0.72 7.24", "N -7.53 0.96 7.24", "Al -5.49 -2.91 9.03", "N -6.38 -1.25 9.07", "Al -5.29 -0.01 9.92", "N -1.10 -1.23 9.89", "Al -4.17 -2.07 1.20 held", "N -4.99 -0.53 1.00 held", "Al -3.90 0.72 1.76 held", "N -5.19 -3.46 1.84 held", "Al -2.75 -1.44 3.68 held", "N -3.64 0.22 3.64 held", "Al -2.94 -4.38 4.51 held", "N -3.83 -2.71 4.53 held", "Al -1.37 -0.72 6.35", "N -2.66 -4.89 6.33", "Al -4.30 -5.12 7.24", "N -5.20 -3.44 7.25", "Al -2.69 -1.43 9.07", "N -3.63 0.23 9.08", "Al -2.89 -4.38 9.91", "N -6.56 -4.20 9.89", "O -5.10 -0.63 11.62", "S -4.75 0.17 12.89", "O -4.79 1.59 12.58", "O -3.55 -0.37 13.49", "C -6.12 -0.18 13.98", "C -6.01 0.70 15.23", "C -7.29 0.69 16.07", "C -7.26 1.73 17.18", "C -8.56 1.82 17.96", "C -8.52 2.85 19.09", "C -9.81 2.92 19.90", "C -9.76 3.94 21.04", "C -11.04 4.00 21.86", "C -10.99 5.01 23.00", "C -12.29 5.06 23.81", "C -12.25 6.08 24.95", "H -7.02 0.05 13.40", "H -6.07 -1.26 14.20", "H -5.83 1.74 14.89", "H -5.14 0.40 15.83", "H -7.45 -0.32 16.50", "H -8.15 0.89 15.41", "H -6.42 1.52 17.87", "H -7.04 2.72 16.73", "H -8.81 0.83 18.39", "H -9.39 2.06 17.27", "H -8.30 3.85 18.66", "H -7.68 2.62 19.76", "H -10.04 1.92 20.31", "H -10.66 3.17 19.23", "H -8.91 3.70 21.70", "H -9.54 4.94 20.62", "H -11.26 2.99 22.27", "H -11.89 4.24 21.19", "H -10.15 4.76 23.68", "H -10.77 6.02 22.60", "H -13.13 5.30 23.13", "H -12.50 4.06 24.22", "H -12.04 7.10 24.58", "H -13.21 6.11 25.50", "H -11.46 5.83 25.68", "O -0.14 -3.53 11.64", "S -1.20 -4.17 12.51", "O -0.71 -5.35 13.17", "O -2.43 -4.42 11.69", "C -1.63 -2.93 13.71", "C -2.78 -3.31 14.65", "C -2.77 -2.40 15.88", "C -4.04 -2.49 16.72", "C -4.03 -1.52 17.90", "C -5.31 -1.49 18.73", "C -5.28 -0.47 19.86", "C -6.57 -0.39 20.67", "C -6.51 0.63 21.81", "C -7.79 0.71 22.64", "C -7.73 1.75 23.76", "C -9.03 1.84 24.56", "H -0.68 -2.81 14.27", "H -1.83 -2.00 13.16", "H -2.69 -4.37 14.95", "H -3.73 -3.21 14.10", "H -2.65 -1.35 15.55", "H -1.89 -2.64 16.51", "H -4.92 -2.27 16.08", "H -4.19 -3.52 17.09", "H -3.82 -0.49 17.52", "H -3.17 -1.76 18.57", "H -5.51 -2.50 19.14", "H -6.17 -1.27 18.06", "H -5.05 0.53 19.45", "H -4.43 -0.71 20.54", "H -7.41 -0.15 20.00", "H -6.80 -1.39 21.09", "H -6.30 1.63 21.38", "H -5.66 0.40 22.47", "H -8.65 0.93 21.98", "H -8.01 -0.29 23.08", "H -6.89 1.51 24.43", "H -7.50 2.74 23.32", "H -9.26 0.89 25.06", "H -8.97 2.62 25.34", "H -9.88 2.09 23.91", "H -3.99 -2.46 10.86", "H -6.68 -3.90 10.88"]}, "run_times": ["rev-vdW-DF2 relaxation of a molecule in VASP, with the learned potential PET-MAD-S choosing the steps, 3 runs (42 atoms): 428 to 532 s each on 32 vCPUs (AMD EPYC, Intel Xeon).", "single points of a molecule in VASP, in rev-vdW-DF2, optB88-vdW, BEEF-vdW (42 atoms): 502 s on 32 vCPUs (AMD EPYC).", "single points of a molecule in VASP, in r²SCAN+rVV10 (42 atoms): 347 s on 32 vCPUs (AMD EPYC).", "search over packings with the learned potential PET-MAD-S and D3, 12 runs (72 to 164 atoms): 555 to 1,515 s each on 32 vCPUs (AMD EPYC, Intel Xeon).", "rev-vdW-DF2 relaxation in VASP, with the learned potential PET-MAD-S choosing the steps, 12 runs (74 to 164 atoms): 258 to 1,408 s each on 32 vCPUs (AMD EPYC, Intel Xeon).", "rev-vdW-DF2 relaxation in VASP, with the learned potential PET-MAD-S choosing the steps, 5 runs (32 to 48 atoms): 266 to 654 s each on 16 vCPUs (AMD EPYC).", "single points in VASP, in rev-vdW-DF2, optB88-vdW, BEEF-vdW, 4 runs (74 to 164 atoms): 329 to 941 s each on 32 vCPUs (AMD EPYC, Intel Xeon).", "single points in VASP, in r²SCAN+rVV10, 6 runs (32 to 164 atoms): 357 to 2,131 s each on 32 vCPUs (AMD EPYC, Intel Xeon).", "single points in VASP, in rev-vdW-DF2, with spin, 3 runs (74 to 164 atoms): 197 to 859 s each on 32 vCPUs (AMD EPYC, Intel Xeon).", "single points in VASP, in rev-vdW-DF2, optB88-vdW, BEEF-vdW, 2 runs (32 to 48 atoms): 349 to 635 s each on 16 vCPUs (AMD EPYC).", "search over packings with the learned potential PET-MAD-S and D3, 6 runs (44 to 74 atoms): 150 to 567 s each on 16 vCPUs (AMD EPYC, Intel Xeon)."]}